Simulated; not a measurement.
{"series": "Thermal ALD from Mo(PF3)6 and SiH3N(CH3)2", "what_changes": "the film or its face", "about": "These values are gathered from the members' own records, and the series may have further members that aren't given here. A pair of members is compared in the methods that have both. The methods disagree on it if two put it in opposite orders, each by more than any stated margin, and it's otherwise too close to tell if one is within that margin. Signs are counted likewise. A percentage is null where the mean size is within the margin. Agreement between methods doesn't show that they're right.", "quantities": [{"quantity": "the width of the film's window of self-limited growth up to 400 °C, in K (25 for each temperature in it)", "methods_and_checks": ["Our own mean-field simulations of thermal ALD on one face of the film, every 25 °C from 50 to 650 °C, with rate constants from plane-wave DFT: rev-vdW-DF2's structures and vibrations, and each functional's single points. Doses are 10 Pa of the precursor for 2 s and 100 Pa of each co-reactant for 10 s. optB88-vdW is close kin to rev-vdW-DF2, and RPBE has no dispersion, which can give a molecule a false barrier to landing. The model has only the film's own surface and buries free carbon only where a quantity says so, so it can miss the decomposition that ends a real window. It assumes that by-products never return, so that an uphill cycle can run, that a dose of Si or B limits itself, and that just one layer of a compound film can react in a cycle, and mixes freely. It also assumes that H and a co-reactant's own species don't crowd the precursor's, though in DFT's layers they do. Many windows rest on that, so a note gives rev-vdW-DF2's value with shared crowding where it differs. Each cycle has its own list of steps, whose choice can change a carbon-bearing precursor's growth hundreds of times, and decide whether there is any. A full layer can jam, since a step's products need their whole size in it, which can give a false lack of growth. Growth can be very sensitive to those sizes: making one residue 7% smaller cut one cycle's a hundredfold, and giving fragments that differ only in H their own sizes, in place of one, moved some onsets by over 200 K, in several functionals alike. Growth counts as the film's where it's near its composition, the precursor doesn't go on depositing with its residues, and no one foreign solid stays favoured, with over one atom a nm² of its foreign elements on the face, through all the doses (in unlimited growth, the precursor's) of the last cycle, or of most of the last ones where they swing. One usually is after some dose, so a real film may be impure. Growth doesn't count as self-limited where a longer dose of the precursor, or of a co-reactant with Al or Zn, was found to raise the deposit steeply, to several layers. All four functionals put every checked deposition from a halide, a carbonyl or RuO4 too far uphill, by about half of its enthalpy's mean size, so a lack of growth, or etching, may be false even where they agree. This model missed our pass mark against published processes (70% of each outcome right, and temperatures within 50 K, better than guessing their median and 75% in order). So did an earlier version, whose cases guided its changes. It ran at its own doses, on flat faces, and is fitted to no case, but wasn't built blind to any. Growth counted, self-limited or not, at any temperature that the paper tried, unless one foreign solid stayed favoured. The figures are rev-vdW-DF2's. Its new cases are too few for a pass. Of 6 processes that grew the metal, it grew it in 3, but all of those are just old cases with one more dose. In 6 that grew an oxide or a nitride, it grew no metal, but nothing else either. For 7 precursors, its temperatures of decomposition were a mean 219 K from the published ones (42% of the absolute temperature; +162 K with its sign), or 120 K (23%; +40 K) if their carbon can become graphite, against 85 K for guessing their median. Many of the published ones are only upper bounds, and one is disputed. On the old cases, which are no test of the changes, it grew the metal in 19 of the 24 that did (RPBE in 4, and rev-vdW-DF2 in 2 if every adsorbate crowds every other), and wrongly in 3 of the 11 that didn't. It was off by 78 K (16%; +58 K) in 18 lowest reported temperatures of growth, against 47 K for guessing, and by 267 K (50%; +255 K) in 8 of decomposition, or 126 K (24%; +37 K) with graphite, against 86 K. Temperatures outside 50 to 650 °C count as those ends, and without graphite 9 of the 15 precursors didn't decompose below 650 °C. Most of the processes that grew the metal burn the ligands of Ru, Rh or Ir, and none confirms the model's growth from a chloride, or of a silicide or an aluminide. The model also missed our pass mark on published processes for Co, Cu, Ni, Pt, W and four nitrides, with no silicide or aluminide among them. They were listed beforehand, but the model was then changed after runs on closely related cycles, and a few weren't calculated. In rev-vdW-DF2 it grew the metal in 13 of 15 that did (7 if every adsorbate crowds every other, and 4 in RPBE), though two of those were only a Cu precursor's own decomposition. The count stayed at 13 until more of nitrogen's steps were added, which made it 14, but that came after these results had been seen, so the gain is no test. It grew the metal in just 2 of 12 more that had been set aside as poorer tests. It grew a conducting nitride in 2 of 10 that did, and only from 450 °C. Of 28 that gave an oxide, another nitride or nothing, it wrongly grew the conductor in 11 (4 with that crowding), and nothing in 14. With O₂ or O₃ as the only co-reactant, all 12 processes of Co, Cu, Ni and W really gave oxides, but it gave the metal in 7. It was off by a mean 122 K (23% of the absolute temperature; +89 K with its sign) in 11 lowest reported temperatures of growth, most of all on the nitrides, against 79 K for guessing their median. In 11 temperatures of decomposition, many only bounds and none on Cu or Ni, it was off by 264 K (51%; +264 K), or 135 K (26%; +84 K) with graphite, against 66 K. Those figures count as 650 °C the 2 that didn't grow below that, and the 7 that didn't decompose (1 with graphite)."], "members": [{"member": "Mo₃Si(110)", "rev-vdW-DF2": 0.0, "r²SCAN+rVV10": 0.0, "optB88-vdW": 0.0, "RPBE": 0.0}, {"member": "hexagonal MoSi₂(10-11)", "rev-vdW-DF2": 0.0, "r²SCAN+rVV10": 0.0, "optB88-vdW": 0.0, "RPBE": 0.0}, {"member": "tetragonal MoSi₂(110)", "rev-vdW-DF2": 0.0, "r²SCAN+rVV10": 0.0, "optB88-vdW": 0.0, "RPBE": 0.0}, {"member": "tetragonal MoSi₂(112)", "note": "Near or below the simulated amounts of CHC* and Si*, DFT's layers rebuild the face or react, so their saturation is unsure, and a real face may go on reacting.", "rev-vdW-DF2": 0.0, "r²SCAN+rVV10": 0.0, "optB88-vdW": 0.0, "RPBE": 0.0}], "agreement": {"margin": 25.0, "all methods but RPBE": {"on_each_member's_sign": {"agree": 0, "disagree": 0, "too_close_to_tell": 4}, "on_each_pair's_order": {"agree": 0, "disagree": 0, "too_close_to_tell": 6}}, "all methods": {"on_each_member's_sign": {"agree": 0, "disagree": 0, "too_close_to_tell": 4}, "on_each_pair's_order": {"agree": 0, "disagree": 0, "too_close_to_tell": 6}}, "r²SCAN+rVV10 against rev-vdW-DF2": {"on_each_member's_sign": {"agree": 0, "disagree": 0, "too_close_to_tell": 4}, "on_each_pair's_order": {"agree": 0, "disagree": 0, "too_close_to_tell": 6}, "mean_difference": 0.0, "mean_absolute_difference_as_percent_of_the_mean_size": null, "mean_absolute_difference_in_changes_between_members_as_percent_of_their_mean_size": null}, "optB88-vdW against rev-vdW-DF2": {"on_each_member's_sign": {"agree": 0, "disagree": 0, "too_close_to_tell": 4}, "on_each_pair's_order": {"agree": 0, "disagree": 0, "too_close_to_tell": 6}, "mean_difference": 0.0, "mean_absolute_difference_as_percent_of_the_mean_size": null, "mean_absolute_difference_in_changes_between_members_as_percent_of_their_mean_size": null}, "RPBE against rev-vdW-DF2": {"on_each_member's_sign": {"agree": 0, "disagree": 0, "too_close_to_tell": 4}, "on_each_pair's_order": {"agree": 0, "disagree": 0, "too_close_to_tell": 6}, "mean_difference": 0.0, "mean_absolute_difference_as_percent_of_the_mean_size": null, "mean_absolute_difference_in_changes_between_members_as_percent_of_their_mean_size": null}}}]}